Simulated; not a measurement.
{"property": "energy of a planar fault in a random alloy", "host": "Ti", "host_structure": "hcp", "alloy": "Ti(1−x)Al(x) at x = 0.083", "fault": "midpoint of the slip by 1/3[1 -1 0 0] on (0 0 0 1)", "series": ["The midpoint of the slip by 1/3[1 -1 0 0] on (0 0 0 1) in hcp Ti(1−x)Al(x)", "The midpoint of the slip by 1/3[1 -1 0 0] on (0 0 0 1) in hcp Ti with a guest on a twelfth of the sites of Ti"], "definition": "The energy is the excess over the same cell before it slips, for each unit of area. The midpoint lies at or near the top of the slip's barrier. It's the mean over six planes, each slipped in turn, with no atoms changing places, and so with no segregation. The alloy is taken as random, in the host's structure, and needn't be stable so.", "method": "r²SCAN, with plane waves and PAW, in a leaning periodic cell of 72 atoms with no vacuum, and one fault in its 14 Å. The cell is a special quasirandom one of our own making, with as many guests in each plane, annealed so that their pairs, and the changes in those on slipping, are near a random alloy's. Its volume and c/a and atoms were relaxed. After each slip the atoms and the cell's height relaxed again, with each atomic plane's centre held sideways. The plane waves faded out smoothly about a cutoff of 360 eV, with Gaussian smearing of 0.2 eV, and energies are taken to zero width. It was relaxed on 3×3×2 k-points, and its energy is on 5×5×4. The DFT code's search for lower electronic states ran on each final structure, on the coarser mesh, and included magnetic ones. PBEsol and RPBE repeated every slip as single points on r²SCAN's structures, at 330 and 330 eV. The structures were scaled by 0.989 for PBEsol and 1.011 for RPBE, which brings the pure host to that functional's own volume. There is no spin–orbit coupling, and no vibration or temperature. r²SCAN took 3 such cells, from different seeds, and the energy is their mean. The other methods took the first alone, and add r²SCAN's change from that to the mean. The details below are the first's.", "known_errors": "The energy of slip hasn't been checked against measurements. Denser k-meshes moved three metallic alloys' energies by about 2 mJ/m² or less, which is up to a third of a small one. Six pure metals in this short cell were within 3 mJ/m² of their own records, which is 16% for Ag. Dilute cells from different seeds can be alike, and then understate the error. ", "fault_energy_mJ_per_m2": {"r2SCAN": 339, "PBEsol": 281, "RPBE": 285}, "agreement": "The methods agree on the sign. They span 58, or 19% of their mean size.", "by_cell_r2SCAN_mJ_per_m2": [340, 340, 338], "by_slip_mJ_per_m2": {"r2SCAN": [305, 351, 320, 365, 334, 364], "PBEsol": [243, 297, 259, 311, 276, 305], "RPBE": [253, 296, 270, 308, 281, 306]}, "standard_deviation_of_single_slips_r2SCAN_mJ_per_m2": 24.5, "at_the_fault_r2SCAN": {"on_the_coarser_mesh_mJ_per_m2": 340, "expansion_along_the_normal_ang": 0.07, "bonds_across_a_plane": {"Al–Al": {"count": 0.2, "mean_ang": 2.712}, "Al–Ti": {"count": 4.2, "mean_ang": 2.883}, "Ti–Ti": {"count": 20.8, "mean_ang": 2.851}}}, "before_the_slip_r2SCAN": {"a_ang": 2.917, "c_ang": 4.646, "a_over_the_host's": 0.9936, "bonds_in_the_cell": {"Al–Al": {"count": 2.0, "mean_ang": 2.806}, "Al–Ti": {"count": 68.0, "mean_ang": 2.878}, "Ti–Ti": {"count": 362.0, "mean_ang": 2.897}}, "cell_ang": [[8.751, -5.053, 0.0], [0.0, 10.105, 0.0], [0.0, 0.0, 13.938]], "atoms_ang": ["Ti 1.466 0.827 1.152", "Ti 2.896 3.390 1.174", "Ti 4.386 0.882 1.143", "Ti 5.808 3.421 1.150", "Ti 7.277 0.855 1.197", "Ti -0.015 8.386 1.215", "Ti 1.452 5.938 1.176", "Ti 2.987 -1.669 1.140", "Ti 4.369 5.960 1.145", "Al 5.859 -1.654 1.139", "Ti 7.324 -4.238 1.185", "Ti -0.045 3.300 1.142", "Ti 2.919 1.652 3.484", "Ti 4.384 4.250 3.481", "Ti 5.800 1.742 3.495", "Ti 7.299 4.155 3.507", "Al 0.006 6.743 3.509", "Ti 1.488 -0.901 3.481", "Ti 2.922 6.727 3.504", "Ti 4.433 -0.832 3.463", "Ti 5.855 -3.336 3.460", "Ti 7.321 -0.836 3.434", "Ti 0.047 1.680 3.495", "Ti 1.407 4.237 3.475", "Ti 1.439 0.791 5.814", "Ti 2.902 3.330 5.770", "Ti 4.377 0.806 5.838", "Ti 5.798 3.353 5.848", "Ti 7.293 0.900 5.814", "Al 0.016 8.388 5.793", "Ti 1.487 5.920 5.822", "Ti 2.997 -1.699 5.798", "Ti 4.370 5.906 5.811", "Ti 5.894 -1.638 5.766", "Ti 7.325 -4.231 5.799", "Ti 0.024 3.360 5.827", "Ti 2.937 1.633 8.144", "Ti 4.328 4.249 8.128", "Ti 5.805 1.614 8.170", "Ti 7.287 4.179 8.094", "Ti -0.028 6.753 8.107", "Ti 1.388 -0.895 8.118", "Al 2.911 6.755 8.116", "Ti 4.385 -0.873 8.154", "Ti 5.823 -3.338 8.093", "Ti 7.356 -0.828 8.134", "Ti 0.014 1.705 8.163", "Ti 1.505 4.203 8.145", "Ti 1.478 0.787 10.448", "Ti 2.925 3.326 10.479", "Al 4.369 0.821 10.467", "Ti 5.777 3.360 10.437", "Ti 7.283 0.805 10.475", "Ti -0.068 8.405 10.462", "Ti 1.492 5.913 10.426", "Ti 2.885 -1.671 10.421", "Ti 4.367 5.969 10.427", "Ti 5.905 -1.673 10.487", "Ti 7.249 -4.249 10.411", "Ti 0.001 3.395 10.495", "Ti 2.922 1.675 12.775", "Ti 4.357 4.281 12.780", "Ti 5.790 1.730 12.768", "Ti 7.269 4.210 12.775", "Ti -0.024 6.691 12.800", "Ti 1.433 -0.887 12.800", "Ti 2.894 6.761 12.729", "Ti 4.386 -0.812 12.767", "Ti 5.890 -3.334 12.782", "Al 7.264 -0.830 12.801", "Ti -0.007 1.645 12.734", "Ti 1.427 4.237 12.800"]}, "notes_on_the_results": {"doubts": ["For 18 of the structures r²SCAN's search found a state with moments on most atoms of an element, of up to 0.8 μB, and up to 1.8 meV an atom lower. The host isn't a magnet, so that was taken as the functional's error, and the state without spin is given."]}, "run_times": ["r²SCAN relaxation of the perfect crystal, in the DFT code (2 atoms): 17 s on 8 vCPUs (AMD EPYC).", "r²SCAN relaxation and single point of the perfect alloy, in the DFT code, 3 runs (72 atoms): 1,168 to 2,541 s each on 16 vCPUs (AMD EPYC, Intel Xeon).", "r²SCAN relaxation and single point of the alloy, slipped on one plane, in the DFT code, 18 runs (72 atoms): 1,833 to 8,325 s each on 16 vCPUs (AMD EPYC, Intel Xeon).", "PBEsol search for the perfect crystal's volume, in the DFT code (2 atoms): 5 s on 8 vCPUs (AMD EPYC).", "PBEsol single points on r²SCAN's structures, in the DFT code, 7 runs (72 atoms): 171 to 880 s each on 16 vCPUs (AMD EPYC, AMD EPYC 9755, Intel Xeon).", "RPBE search for the perfect crystal's volume, in the DFT code (2 atoms): 7 s on 8 vCPUs (AMD EPYC).", "RPBE single points on r²SCAN's structures, in the DFT code, 7 runs (72 atoms): 255 to 973 s each on 16 vCPUs (AMD EPYC, Intel Xeon, Intel Xeon 6975P-C)."]}